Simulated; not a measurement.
{"subject": "Diffusion of Pd along the Σ5 (310)[001] symmetric tilt boundary of Cu (fcc)", "series": ["Solutes and the host's own atoms diffusing along the Σ5 (310)[001] symmetric tilt boundary of Cu (fcc), in which the moving element changes", "Diffusion of Pd along grain boundaries of Cu (fcc), in which the boundary changes", "Diffusion of Pd along the Σ5 (310)[001] symmetric tilt boundary of metals, in which the host changes"], "method": "Plane-wave PAW r²SCAN, at a cutoff of 450 eV, with no spin–orbit coupling, zero-point energy, tunnelling or entropy. The periodic cell has 160 sites and one defect, 9.1 Å from its images. Its size is fixed, as are the atoms at its second boundary, 11.6 Å away. The perfect crystal's cell has 108 sites, and meshes that are about as dense. A learned potential proposed the defect's forms and the hops between them, some of several atoms at once, within about 4.5 Å of the boundary. An optimiser of ours then relaxed on r²SCAN's forces the forms that might be lowest, and the forms and saddles of the lowest routes, aiming at 0.03 eV/Å, on 4 k-points and with a Gaussian smearing of 0.25 eV. Those runs had no spin. It passed by those of the host's hops that the potential, corrected by the case's DFT results, put about 0.3 eV or more under their route's top. Hops in which atoms pass from site to site in a ring round the cell were left out. Each relaxed hop was traced from end to end, in steps that move no atom by more than about 1 Å, so a short one may have no points but its ends and its top. No frequencies were calculated. Each energy is a single point on 32 k-points, with a search for lower electronic states, extrapolated from a smearing of 0.15 eV. There the program solves a few k-points and interpolates to the rest, and the search's trials take a coarser mesh. The other methods are such single points on r²SCAN's deciding structures, on 32 k-points, scaled to their own volume of Cu: PBEsol (360 eV, lengths × 0.9964) and RPBE (360 eV, lengths × 1.0269). Lengths, charges and moments are r²SCAN's. A route is a chain of hops that carries Pd on without end, at least partly along the named direction, and its migration barrier is its highest point over that defect's lowest form. A guest and its vacancy or extra atom travel together, within about half the cell's width, so routes on which they part are left out. Each activation energy counts from the lowest state in its own cell, so where the boundary binds the mover it can have a higher one than the crystal and still carry more. An activation energy adds the cost of forming that defect from the lowest state of Pd in the same cell, with the host's atoms taken from or given to the perfect crystal.", "known_errors": "In random cases without a gap, a second search, twice as hard and on another potential, changed the easiest direction's value by 0.03 eV on average (2% of the mean value), and by over 0.1 eV in 4 of 32, and the other direction's by 0.02 eV on average (1% of the mean value), and by over 0.1 eV in 3 of 32. In tests, mostly of metals' grain boundaries, a new search in a cell of about twice the area changed the easiest direction's value by 0.15 eV on average (8% of the mean value), and by over 0.1 eV in 7 of 12, and the other direction's by 0.13 eV on average (6% of the mean value), and by over 0.1 eV in 3 of 11. One ordered boundary or interface at 0 K isn't a real one, which is more disordered and has many routes.", "lab_check": "This sort missed its lab check, of activation energies in metals. Differences between guests in one metal were off by 0.41 eV, or 148% of their measured size. Differences between metals' self-diffusion were off by 0.50 eV, or 54% of their measured size. Most guests' measurements are of the triple product, which includes segregation, and were compared with the route's top over the guest in the perfect crystal. The median of three of our higher-energy boundaries stood for a polycrystal. Each was taken in its easiest direction, though a real polycrystal needs the harder ones too.", "clean_boundary": {"method": "r²SCAN", "crystal": "fcc", "sigma": 5, "disorientation_deg": 36.87, "energy_J_m2": 0.972, "excess_volume_A": 0.33, "work_of_separation_J_m2": 2.82, "roomiest_hole_radius_A": 2.03, "roomiest_hole_radius_in_the_bulk_A": 1.79, "repeat_in_coincidence_cells": 1, "found_by": "A search of 1,189 trials on interatomic potentials, ranked by the learned PET-MAD, varied the grains' slide, the boundary's number of atoms and its repeat, at the crystal's composition. r²SCAN relaxed the lowest candidates, and this is the lowest of those that ended soundly, or the simplest that ties with it."}, "in_the_perfect_crystal": [{"defect": "Pd on a site", "searched": {"PET-MAD": {"starts": 5, "forms": 1}, "r²SCAN": {"forms": 1}}, "forms": [{"form": "A", "Pd": {"neighbours_A": {"Cu": [2.57, 2.57, 2.57, 2.57, 2.57, 2.57, 2.57, 2.57, 2.57, 2.57, 2.57, 2.58]}, "next_atom_beyond_those_A": 3.57, "Voronoi_volume_A3": 12.0, "from_the_nearest_Cu_site_A": 0.0, "Bader_charge_e": -0.41}, "over_the_lowest_form_eV": {"r²SCAN": 0.0}}], "lowest_form_over_the_lowest_state_of_Pd_here_eV": {"r²SCAN": 0.0, "PBEsol": 0.0, "RPBE": 0.0}}, {"defect": "Pd in place of Cu, with one Cu vacancy", "searched": {"PET-MAD": {"starts": 20, "forms": 6, "paths": 8}, "r²SCAN": {"forms": 6, "paths": 2}}, "forms": [{"form": "A", "Pd": {"neighbours_A": {"Cu": [2.53, 2.53, 2.54, 2.54, 2.56, 2.57, 2.6, 2.6, 2.6, 2.6, 2.62]}, "next_atom_beyond_those_A": 3.48, "Voronoi_volume_A3": 13.0, "from_the_nearest_Cu_site_A": 0.09, "Bader_charge_e": -0.39}, "emptiest_Cu_site_before_it_was_emptied": {"neighbours_A": {"Cu": [2.53, 2.53, 2.53, 2.53, 2.53, 2.53, 2.53, 2.53, 2.53, 2.53, 2.53, 2.53]}, "next_atom_beyond_those_A": 3.58, "Voronoi_volume_A3": 11.4}, "nearest_atom_to_that_site_now_A": 2.44, "Pd_to_that_A": 2.44, "over_the_lowest_form_eV": {"r²SCAN": 0.0}}, {"form": "B", "Pd": {"neighbours_A": {"Cu": [2.57, 2.57, 2.57, 2.57, 2.57, 2.57, 2.57, 2.58, 2.58, 2.58, 2.58, 2.58]}, "next_atom_beyond_those_A": 3.57, "Voronoi_volume_A3": 12.1, "from_the_nearest_Cu_site_A": 0.01, "Bader_charge_e": -0.41}, "emptiest_Cu_site_before_it_was_emptied": {"neighbours_A": {"Cu": [2.53, 2.53, 2.53, 2.53, 2.53, 2.53, 2.53, 2.53, 2.53, 2.53, 2.53, 2.53]}, "next_atom_beyond_those_A": 3.58, "Voronoi_volume_A3": 11.4}, "nearest_atom_to_that_site_now_A": 2.48, "Pd_to_that_A": 6.68, "over_the_lowest_form_eV": {"r²SCAN": 0.02}}, {"form": "C", "Pd": {"neighbours_A": {"Cu": [2.56, 2.56, 2.56, 2.56, 2.57, 2.57, 2.57, 2.57, 2.57, 2.57, 2.57, 2.57]}, "next_atom_beyond_those_A": 3.57, "Voronoi_volume_A3": 12.0, "from_the_nearest_Cu_site_A": 0.01, "Bader_charge_e": -0.43}, "emptiest_Cu_site_before_it_was_emptied": {"neighbours_A": {"Cu": [2.53, 2.53, 2.53, 2.53, 2.53, 2.53, 2.53, 2.53, 2.53, 2.53, 2.53, 2.53]}, "next_atom_beyond_those_A": 3.58, "Voronoi_volume_A3": 11.4}, "nearest_atom_to_that_site_now_A": 2.5, "Pd_to_that_A": 3.57, "over_the_lowest_form_eV": {"r²SCAN": 0.04}}], "lowest_form_over_the_lowest_state_of_Pd_here_eV": {"r²SCAN": 1.12, "PBEsol": 1.23, "RPBE": 0.98}, "main_hops": [{"hop": 1, "between_forms": ["A", "A"], "atoms_that_move_A": [["Pd", 2.36]], "Pd_at_the_top": {"neighbours_A": {"Cu": [2.42, 2.42, 2.42, 2.42, 2.74, 2.74, 2.74, 2.74]}, "next_atom_beyond_those_A": 3.29, "Voronoi_volume_A3": 15.0, "Bader_charge_e": -0.29}, "top_over_its_two_ends_eV": {"r²SCAN": [0.95, 0.95]}, "top_over_the_lowest_form_eV": {"r²SCAN": 0.95}}], "lowest_route_in_any_direction": {"hops_in_a_repeat": 5, "repeat_A": 2.53, "highest_hop": 1, "migration_barrier_eV": {"r²SCAN": 0.95, "PBEsol": 0.98, "RPBE": 0.84}}}, {"defect": "Pd as an interstitial, or on a site beside an interstitial Cu atom", "not_calculated": "The learned potential put this defect's forms, and any routes that it found, over 1 eV above another's."}], "at_the_boundary": [{"defect": "Pd on a site", "searched": {"PET-MAD": {"starts": 25, "forms": 9}, "r²SCAN": {"forms": 1}}, "forms": [{"form": "A", "Pd": {"height_A": 0.0, "neighbours_A": {"Cu": [2.63, 2.63, 2.67, 2.67, 2.67, 2.67, 2.84, 2.84, 2.84, 2.84, 2.85, 2.85, 2.87, 2.87]}, "next_atom_beyond_those_A": 3.56, "Voronoi_volume_A3": 14.5, "from_the_nearest_Cu_site_A": 0.04, "Bader_charge_e": -0.27}, "over_the_lowest_form_eV": {"r²SCAN": 0.0}}], "lowest_form_over_the_lowest_state_of_Pd_here_eV": {"r²SCAN": 0.0, "PBEsol": 0.0, "RPBE": 0.0}}, {"defect": "Pd in place of Cu, with one Cu vacancy", "searched": {"PET-MAD": {"starts": 202, "forms": 173, "paths": 281}, "r²SCAN": {"forms": 26, "paths": 17, "further_tops_looked_at": 12}}, "forms": [{"form": "A", "Pd": {"height_A": 0.01, "neighbours_A": {"Cu": [2.61, 2.64, 2.65, 2.66, 2.67, 2.67, 2.82, 2.82, 2.83, 2.84, 2.84, 2.85, 2.87, 2.87]}, "next_atom_beyond_those_A": 3.5, "Voronoi_volume_A3": 14.4, "from_the_nearest_Cu_site_A": 0.04, "Bader_charge_e": -0.27}, "emptiest_Cu_site_before_it_was_emptied": {"height_A": 1.15, "neighbours_A": {"Cu": [2.29, 2.42, 2.44, 2.44, 2.44, 2.51, 2.52, 2.52, 2.65, 2.65]}, "next_atom_beyond_those_A": 3.43, "Voronoi_volume_A3": 11.9}, "nearest_atom_to_that_site_now_A": 1.95, "Pd_to_that_A": 4.63, "over_the_lowest_form_eV": {"r²SCAN": 0.0}}, {"form": "B", "Pd": {"height_A": 0.03, "neighbours_A": {"Cu": [2.6, 2.61, 2.64, 2.65, 2.67, 2.76, 2.79, 2.8, 2.81, 2.83, 2.83, 2.83, 2.84]}, "next_atom_beyond_those_A": 3.51, "Voronoi_volume_A3": 14.6, "from_the_nearest_Cu_site_A": 0.05, "Bader_charge_e": -0.3}, "emptiest_Cu_site_before_it_was_emptied": {"height_A": 1.15, "neighbours_A": {"Cu": [2.29, 2.42, 2.44, 2.44, 2.44, 2.51, 2.52, 2.52, 2.65, 2.65]}, "next_atom_beyond_those_A": 3.43, "Voronoi_volume_A3": 11.9}, "nearest_atom_to_that_site_now_A": 1.96, "Pd_to_that_A": 2.64, "over_the_lowest_form_eV": {"r²SCAN": 0.01}}, {"form": "C", "Pd": {"height_A": 0.39, "neighbours_A": {"Cu": [2.6, 2.6, 2.61, 2.69, 2.69, 2.74, 2.83, 2.83, 2.97, 2.97, 3.02, 3.22]}, "next_atom_beyond_those_A": 3.52, "Voronoi_volume_A3": 15.9, "from_the_nearest_Cu_site_A": 0.76, "Bader_charge_e": -0.28}, "emptiest_Cu_site_before_it_was_emptied": {"height_A": 1.15, "neighbours_A": {"Cu": [2.29, 2.42, 2.44, 2.44, 2.44, 2.51, 2.52, 2.52, 2.65, 2.65]}, "next_atom_beyond_those_A": 3.43, "Voronoi_volume_A3": 11.9}, "nearest_atom_to_that_site_now_A": 1.54, "Pd_to_that_A": 1.54, "over_the_lowest_form_eV": {"r²SCAN": 0.12}}, {"form": "D", "Pd": {"height_A": 1.37, "neighbours_A": {"Cu": [2.46, 2.5, 2.55, 2.56, 2.57, 2.6, 2.71, 2.71, 2.73, 2.88, 2.9, 3.04]}, "next_atom_beyond_those_A": 3.38, "Voronoi_volume_A3": 14.0, "from_the_nearest_Cu_site_A": 0.26, "Bader_charge_e": -0.34}, "emptiest_Cu_site_before_it_was_emptied": {"height_A": 1.15, "neighbours_A": {"Cu": [2.29, 2.42, 2.44, 2.44, 2.44, 2.51, 2.52, 2.52, 2.65, 2.65]}, "next_atom_beyond_those_A": 3.43, "Voronoi_volume_A3": 11.9}, "nearest_atom_to_that_site_now_A": 1.86, "Pd_to_that_A": 2.32, "over_the_lowest_form_eV": {"r²SCAN": 0.32}}, {"form": "E", "Pd": {"height_A": 2.52, "neighbours_A": {"Cu": [2.48, 2.49, 2.55, 2.55, 2.59, 2.59, 2.6, 2.68, 2.68, 2.68, 2.79]}, "next_atom_beyond_those_A": 3.43, "Voronoi_volume_A3": 13.5, "from_the_nearest_Cu_site_A": 0.22, "Bader_charge_e": -0.39}, "emptiest_Cu_site_before_it_was_emptied": {"height_A": 1.15, "neighbours_A": {"Cu": [2.29, 2.42, 2.44, 2.44, 2.44, 2.51, 2.52, 2.52, 2.65, 2.65]}, "next_atom_beyond_those_A": 3.43, "Voronoi_volume_A3": 11.9}, "nearest_atom_to_that_site_now_A": 1.92, "Pd_to_that_A": 2.24, "over_the_lowest_form_eV": {"r²SCAN": 0.4}}, {"form": "F", "Pd": {"height_A": 1.09, "neighbours_A": {"Cu": [2.36, 2.48, 2.5, 2.5, 2.55, 2.58, 2.59, 2.6, 2.68, 2.68]}, "next_atom_beyond_those_A": 3.45, "Voronoi_volume_A3": 12.9, "from_the_nearest_Cu_site_A": 0.09, "Bader_charge_e": -0.43}, "emptiest_Cu_site_before_it_was_emptied": {"height_A": 1.15, "neighbours_A": {"Cu": [2.29, 2.42, 2.44, 2.44, 2.44, 2.51, 2.52, 2.52, 2.65, 2.65]}, "next_atom_beyond_those_A": 3.43, "Voronoi_volume_A3": 11.9}, "nearest_atom_to_that_site_now_A": 1.97, "Pd_to_that_A": 4.24, "over_the_lowest_form_eV": {"r²SCAN": 0.56}}, {"form": "G", "Pd": {"height_A": 1.28, "neighbours_A": {"Cu": [2.43, 2.46, 2.51, 2.51, 2.6, 2.62, 2.7, 2.71, 2.85, 2.98]}, "next_atom_beyond_those_A": 3.22, "Voronoi_volume_A3": 14.5, "from_the_nearest_Cu_site_A": 0.5, "Bader_charge_e": -0.36}, "emptiest_Cu_site_before_it_was_emptied": {"height_A": 2.71, "neighbours_A": {"Cu": [2.44, 2.44, 2.5, 2.51, 2.51, 2.52, 2.52, 2.54, 2.56, 2.56, 2.56, 2.89]}, "next_atom_beyond_those_A": 3.55, "Voronoi_volume_A3": 11.6}, "nearest_atom_to_that_site_now_A": 1.99, "Pd_to_that_A": 1.99, "over_the_lowest_form_eV": {"r²SCAN": 0.65}}, {"form": "H", "Pd": {"height_A": 0.0, "neighbours_A": {"Cu": [2.47, 2.47, 2.5, 2.5, 2.51, 2.51, 2.6, 2.6, 2.62, 2.64]}, "next_atom_beyond_those_A": 3.47, "Voronoi_volume_A3": 12.5, "from_the_nearest_Cu_site_A": 0.11, "Bader_charge_e": -0.49}, "emptiest_Cu_site_before_it_was_emptied": {"height_A": 0.0, "neighbours_A": {"Cu": [2.41, 2.41, 2.43, 2.43, 2.43, 2.43, 2.51, 2.51, 2.56, 2.56]}, "next_atom_beyond_those_A": 3.46, "Voronoi_volume_A3": 11.4}, "nearest_atom_to_that_site_now_A": 2.29, "Pd_to_that_A": 3.63, "over_the_lowest_form_eV": {"r²SCAN": 0.74}}, {"form": "I", "Pd": {"height_A": 1.12, "neighbours_A": {"Cu": [2.37, 2.46, 2.5, 2.52, 2.54, 2.55, 2.61, 2.67, 2.82]}, "next_atom_beyond_those_A": 3.31, "Voronoi_volume_A3": 14.1, "from_the_nearest_Cu_site_A": 0.14, "Bader_charge_e": -0.4}, "emptiest_Cu_site_before_it_was_emptied": {"height_A": 1.56, "neighbours_A": {"Cu": [2.43, 2.43, 2.52, 2.52, 2.53, 2.53, 2.53, 2.55, 2.55, 2.56, 2.82, 3.13]}, "next_atom_beyond_those_A": 3.55, "Voronoi_volume_A3": 12.2}, "nearest_atom_to_that_site_now_A": 2.21, "Pd_to_that_A": 2.44, "over_the_lowest_form_eV": {"r²SCAN": 0.87}}, {"form": "J", "Pd": {"height_A": 0.04, "neighbours_A": {"Cu": [2.46, 2.5, 2.5, 2.52, 2.52, 2.53, 2.58, 2.61, 2.61, 2.64]}, "next_atom_beyond_those_A": 3.45, "Voronoi_volume_A3": 12.6, "from_the_nearest_Cu_site_A": 0.1, "Bader_charge_e": -0.46}, "emptiest_Cu_site_before_it_was_emptied": {"height_A": 2.1, "neighbours_A": {"Cu": [2.41, 2.42, 2.51, 2.51, 2.53, 2.53, 2.55, 2.55, 2.55, 2.55, 2.83, 2.83]}, "next_atom_beyond_those_A": 3.56, "Voronoi_volume_A3": 11.8}, "nearest_atom_to_that_site_now_A": 2.09, "Pd_to_that_A": 4.31, "over_the_lowest_form_eV": {"r²SCAN": 0.91}}], "lowest_form_over_the_lowest_state_of_Pd_here_eV": {"r²SCAN": 0.7, "PBEsol": 0.76, "RPBE": 0.59}, "main_hops": [{"hop": 1, "between_forms": ["E", "G"], "atoms_that_move_A": [["Pd", 1.78]], "Pd_at_the_top": {"height_A": 1.74, "neighbours_A": {"Cu": [2.4, 2.5, 2.5, 2.51, 2.57, 2.72, 2.83, 2.84]}, "next_atom_beyond_those_A": 3.08, "Voronoi_volume_A3": 15.1, "Bader_charge_e": -0.32}, "top_over_its_two_ends_eV": {"r²SCAN": [0.44, 0.19]}, "top_over_the_lowest_form_eV": {"r²SCAN": 0.84}}, {"hop": 2, "between_forms": ["I", "D"], "atoms_that_move_A": [["Pd", 2.23]], "Pd_at_the_top": {"height_A": 1.11, "neighbours_A": {"Cu": [2.39, 2.43, 2.49, 2.52, 2.64, 2.64, 2.69, 2.73, 2.91]}, "next_atom_beyond_those_A": 3.26, "Voronoi_volume_A3": 14.7, "Bader_charge_e": -0.36}, "top_over_its_two_ends_eV": {"r²SCAN": [0.04, 0.59]}, "top_over_the_lowest_form_eV": {"r²SCAN": 0.9}}, {"hop": 3, "between_forms": ["one that isn't listed", "one that isn't listed"], "atoms_that_move_A": [["Cu", 1.93]], "Cu_at_the_top": {"height_A": 1.8, "neighbours_A": {"Cu": [2.31, 2.4, 2.41, 2.45, 2.5, 2.67, 2.76, 2.76]}, "next_atom_beyond_those_A": 3.16, "Voronoi_volume_A3": 14.1, "Bader_charge_e": 0.03}, "top_over_the_lowest_form_eV": {"r²SCAN": 0.91}}, {"hop": 4, "between_forms": ["one that isn't listed", "G"], "atoms_that_move_A": [["Cu", 2.01]], "Cu_at_the_top": {"height_A": 1.94, "neighbours_A": {"Cu": [2.3, 2.38, 2.45, 2.6, 2.66, 2.78, 2.88], "Pd": [2.49]}, "next_atom_beyond_those_A": 3.08, "Voronoi_volume_A3": 14.4, "Bader_charge_e": 0.08}, "top_over_the_lowest_form_eV": {"r²SCAN": 0.97}}, {"hop": 5, "between_forms": ["C", "F"], "atoms_that_move_A": [["Cu", 2.34], ["Cu", 2.29]], "Cu_at_the_top": {"height_A": 1.89, "neighbours_A": {"Cu": [2.31, 2.39, 2.41, 2.43, 2.52, 2.7, 2.78, 2.83]}, "next_atom_beyond_those_A": 3.11, "Voronoi_volume_A3": 14.1, "Bader_charge_e": 0.04}, "top_over_its_two_ends_eV": {"r²SCAN": [0.87, 0.42]}, "top_over_the_lowest_form_eV": {"r²SCAN": 0.98}}, {"hop": 6, "between_forms": ["one that isn't listed", "one that isn't listed"], "atoms_that_move_A": [["Cu", 2.06]], "Cu_at_the_top": {"height_A": 1.8, "neighbours_A": {"Cu": [2.32, 2.4, 2.41, 2.46, 2.49]}, "next_atom_beyond_those_A": 2.77, "Voronoi_volume_A3": 14.3, "Bader_charge_e": 0.04}, "top_over_the_lowest_form_eV": {"r²SCAN": 1.09}}, {"hop": 7, "between_forms": ["one that isn't listed", "one that isn't listed"], "atoms_that_move_A": [["Cu", 2.04]], "Cu_at_the_top": {"height_A": 1.1, "neighbours_A": {"Cu": [2.35, 2.35, 2.52, 2.52, 2.75, 2.88], "Pd": [2.52]}, "next_atom_beyond_those_A": 3.06, "Voronoi_volume_A3": 14.8, "Bader_charge_e": 0.09}, "top_over_the_lowest_form_eV": {"r²SCAN": 1.1}}, {"hop": 8, "between_forms": ["C", "one that isn't listed"], "atoms_that_move_A": [["Cu", 2.32], ["Cu", 2.3]], "Cu_at_the_top": {"height_A": 1.01, "neighbours_A": {"Cu": [2.37, 2.37, 2.44, 2.44, 2.45]}, "next_atom_beyond_those_A": 2.87, "Voronoi_volume_A3": 14.5, "Bader_charge_e": 0.05}, "top_over_the_lowest_form_eV": {"r²SCAN": 1.16}}, {"hop": 9, "between_forms": ["J", "H"], "atoms_that_move_A": [["Cu", 2.05]], "Cu_at_the_top": {"height_A": 0.97, "neighbours_A": {"Cu": [2.38, 2.38, 2.45, 2.45, 2.47]}, "next_atom_beyond_those_A": 2.93, "Voronoi_volume_A3": 14.6, "Bader_charge_e": 0.05}, "top_over_its_two_ends_eV": {"r²SCAN": [0.26, 0.43]}, "top_over_the_lowest_form_eV": {"r²SCAN": 1.17}}], "lowest_route_along_[001]": {"hops_in_a_repeat": 12, "repeat_A": {"[001]": 3.58, "[1-30]": 0.0}, "highest_hop": 5, "migration_barrier_eV": {"r²SCAN": 0.98, "PBEsol": 1.0, "RPBE": 0.81}}, "lowest_route_along_[1-30]": {"hops_in_a_repeat": 20, "repeat_A": {"[001]": 0.0, "[1-30]": 5.65}, "highest_hop": 9, "migration_barrier_eV": {"r²SCAN": 1.17, "PBEsol": 1.2, "RPBE": 0.97}}}, {"defect": "Pd as an interstitial, or on a site beside an interstitial Cu atom", "searched": {"PET-MAD": {"starts": 132, "forms": 43, "paths": 368}, "r²SCAN": {"forms": 15, "paths": 10, "further_tops_looked_at": 13}}, "forms": [{"form": "A", "Pd": {"height_A": 0.0, "neighbours_A": {"Cu": [2.65, 2.65, 2.67, 2.67, 2.67, 2.67, 2.85, 2.85, 2.85, 2.87, 2.89, 2.89, 2.89, 2.89]}, "next_atom_beyond_those_A": 3.51, "Voronoi_volume_A3": 14.7, "from_the_nearest_Cu_site_A": 0.06, "Bader_charge_e": -0.26}, "Cu_atom_farthest_off_a_site": {"height_A": 0.02, "neighbours_A": {"Cu": [2.3, 2.31, 2.31, 2.35, 2.35, 2.35, 2.35, 2.52, 2.52, 2.74, 2.78]}, "next_atom_beyond_those_A": 3.78, "Voronoi_volume_A3": 10.3, "from_the_nearest_Cu_site_A": 1.93}, "Pd_to_that_A": 3.78, "host_atoms_well_off_their_sites": 1, "over_the_lowest_form_eV": {"r²SCAN": 0.0}}, {"form": "B", "Pd": {"height_A": 0.0, "neighbours_A": {"Cu": [2.59, 2.62, 2.63, 2.63, 2.65, 2.65, 2.8, 2.8, 2.8, 2.81, 2.86, 2.86, 2.97, 2.97]}, "next_atom_beyond_those_A": 3.53, "Voronoi_volume_A3": 14.2, "from_the_nearest_Cu_site_A": 0.07, "Bader_charge_e": -0.29}, "Cu_atom_farthest_off_a_site": {"height_A": 0.01, "neighbours_A": {"Cu": [2.3, 2.31, 2.31, 2.33, 2.33, 2.33, 2.34, 2.47, 2.55, 2.76, 2.8]}, "next_atom_beyond_those_A": 3.73, "Voronoi_volume_A3": 10.2, "from_the_nearest_Cu_site_A": 1.95}, "Pd_to_that_A": 4.17, "host_atoms_well_off_their_sites": 1, "over_the_lowest_form_eV": {"r²SCAN": 0.07}}, {"form": "C", "Pd": {"height_A": 2.01, "neighbours_A": {"Cu": [2.47, 2.5, 2.55, 2.57, 2.59, 2.62, 2.63, 2.65, 2.66, 2.66, 2.83, 2.85]}, "next_atom_beyond_those_A": 3.47, "Voronoi_volume_A3": 12.9, "from_the_nearest_Cu_site_A": 0.11, "Bader_charge_e": -0.37}, "Cu_atom_farthest_off_a_site": {"height_A": 0.11, "neighbours_A": {"Cu": [2.3, 2.32, 2.33, 2.34, 2.34, 2.35, 2.36, 2.54, 2.55, 2.64, 2.94]}, "next_atom_beyond_those_A": 3.61, "Voronoi_volume_A3": 10.4, "from_the_nearest_Cu_site_A": 1.94}, "Pd_to_that_A": 3.61, "host_atoms_well_off_their_sites": 1, "over_the_lowest_form_eV": {"r²SCAN": 0.4}}, {"form": "D", "Pd": {"height_A": 1.51, "neighbours_A": {"Cu": [2.47, 2.52, 2.52, 2.56, 2.57, 2.59, 2.61, 2.62, 2.63, 2.64, 2.76, 3.09]}, "next_atom_beyond_those_A": 3.48, "Voronoi_volume_A3": 13.0, "from_the_nearest_Cu_site_A": 0.07, "Bader_charge_e": -0.36}, "Cu_atom_farthest_off_a_site": {"height_A": 0.14, "neighbours_A": {"Cu": [2.29, 2.31, 2.33, 2.33, 2.34, 2.35, 2.36, 2.5, 2.51, 2.61]}, "next_atom_beyond_those_A": 3.01, "Voronoi_volume_A3": 10.2, "from_the_nearest_Cu_site_A": 1.96}, "Pd_to_that_A": 4.14, "host_atoms_well_off_their_sites": 1, "over_the_lowest_form_eV": {"r²SCAN": 0.46}}, {"form": "E", "Pd": {"height_A": 1.11, "neighbours_A": {"Cu": [2.43, 2.44, 2.45, 2.48, 2.51, 2.6, 2.6, 2.61, 2.65, 2.9, 2.92]}, "next_atom_beyond_those_A": 3.17, "Voronoi_volume_A3": 12.8, "from_the_nearest_Cu_site_A": 0.32, "Bader_charge_e": -0.4}, "Cu_atom_farthest_off_a_site": {"height_A": 0.07, "neighbours_A": {"Cu": [2.3, 2.32, 2.32, 2.33, 2.34, 2.34, 2.5, 2.55, 2.73, 2.88], "Pd": [2.45]}, "next_atom_beyond_those_A": 3.76, "Voronoi_volume_A3": 10.4, "from_the_nearest_Cu_site_A": 1.96}, "Pd_to_that_A": 2.45, "host_atoms_well_off_their_sites": 1, "over_the_lowest_form_eV": {"r²SCAN": 0.64}}, {"form": "F", "Pd": {"height_A": 1.46, "neighbours_A": {"Cu": [2.47, 2.58, 2.58, 2.61, 2.64, 2.65, 2.72, 2.73, 2.76, 2.94]}, "next_atom_beyond_those_A": 3.16, "Voronoi_volume_A3": 14.8, "from_the_nearest_Cu_site_A": 1.0, "Bader_charge_e": -0.3}, "Cu_atom_farthest_off_a_site": {"height_A": 0.28, "neighbours_A": {"Cu": [2.33, 2.36, 2.37, 2.37, 2.39, 2.42, 2.43, 2.47, 2.5, 2.51]}, "next_atom_beyond_those_A": 3.23, "Voronoi_volume_A3": 10.7, "from_the_nearest_Cu_site_A": 1.85}, "Pd_to_that_A": 4.37, "host_atoms_well_off_their_sites": 2, "over_the_lowest_form_eV": {"r²SCAN": 0.86}}, {"form": "G", "Pd": {"height_A": 1.69, "neighbours_A": {"Cu": [2.43, 2.45, 2.47, 2.52, 2.54, 2.59, 2.62, 2.64, 2.7, 2.85, 2.94]}, "next_atom_beyond_those_A": 3.12, "Voronoi_volume_A3": 12.9, "from_the_nearest_Cu_site_A": 0.64, "Bader_charge_e": -0.4}, "Cu_atom_farthest_off_a_site": {"height_A": 0.43, "neighbours_A": {"Cu": [2.35, 2.37, 2.39, 2.42, 2.47, 2.47, 2.47, 2.49, 2.56, 2.63]}, "next_atom_beyond_those_A": 3.34, "Voronoi_volume_A3": 11.5, "from_the_nearest_Cu_site_A": 1.86}, "Pd_to_that_A": 3.83, "host_atoms_well_off_their_sites": 5, "over_the_lowest_form_eV": {"r²SCAN": 0.96}}], "lowest_form_over_the_lowest_state_of_Pd_here_eV": {"r²SCAN": 0.28, "PBEsol": 0.28, "RPBE": 0.26}, "main_hops": [{"hop": 1, "between_forms": ["E", "one that isn't listed"], "atoms_that_move_A": [["Pd", 1.67], ["Cu", 1.54], ["Cu", 0.81]], "Pd_at_the_top": {"height_A": 0.43, "neighbours_A": {"Cu": [2.39, 2.41, 2.45, 2.49, 2.52, 2.53, 2.53, 2.59, 2.65, 2.7]}, "next_atom_beyond_those_A": 3.15, "Voronoi_volume_A3": 12.3, "Bader_charge_e": -0.43}, "top_over_the_lowest_form_eV": {"r²SCAN": 1.08}}, {"hop": 2, "between_forms": ["E", "F"], "atoms_that_move_A": [["Cu", 2.0], ["Cu", 1.75], ["Pd", 1.36]], "Pd_at_the_top": {"height_A": 1.18, "neighbours_A": {"Cu": [2.41, 2.47, 2.5, 2.51, 2.57, 2.66, 2.71, 2.73, 2.87, 2.96, 3.0]}, "next_atom_beyond_those_A": 3.19, "Voronoi_volume_A3": 13.9, "Bader_charge_e": -0.33}, "top_over_its_two_ends_eV": {"r²SCAN": [0.49, 0.26]}, "top_over_the_lowest_form_eV": {"r²SCAN": 1.13}}, {"hop": 3, "between_forms": ["one that isn't listed", "C"], "atoms_that_move_A": [["Cu", 1.72], ["Cu", 1.11]], "Cu_at_the_top": {"height_A": 0.72, "neighbours_A": {"Cu": [2.19, 2.34, 2.36, 2.46, 2.46, 2.7, 2.77, 2.77, 2.79], "Pd": [2.51]}, "next_atom_beyond_those_A": 2.91, "Voronoi_volume_A3": 12.3, "Bader_charge_e": 0.05}, "top": "Its higher end, as no barrier was found between the two.", "top_over_the_lowest_form_eV": {"r²SCAN": 1.2}}, {"hop": 4, "between_forms": ["one that isn't listed", "one that isn't listed"], "atoms_that_move_A": [["Cu", 2.69], ["Pd", 2.03], ["Cu", 1.92]], "Pd_at_the_top": {"height_A": 0.64, "neighbours_A": {"Cu": [2.41, 2.44, 2.44, 2.5, 2.55, 2.55, 2.56, 2.57, 2.6, 2.61]}, "next_atom_beyond_those_A": 3.08, "Voronoi_volume_A3": 12.2, "Bader_charge_e": -0.43}, "top_over_the_lowest_form_eV": {"r²SCAN": 1.21}}, {"hop": 5, "between_forms": ["G", "C"], "atoms_that_move_A": [["Pd", 1.93], ["Cu", 1.77], ["Cu", 1.74], ["Cu", 1.49], ["Cu", 1.04]], "Pd_at_the_top": {"height_A": 1.68, "neighbours_A": {"Cu": [2.43, 2.46, 2.56, 2.58, 2.61, 2.61, 2.62, 2.62, 2.88, 2.89]}, "next_atom_beyond_those_A": 3.21, "Voronoi_volume_A3": 13.8, "Bader_charge_e": -0.36}, "top_over_its_two_ends_eV": {"r²SCAN": [0.27, 0.82]}, "top_over_the_lowest_form_eV": {"r²SCAN": 1.22}}, {"hop": 6, "between_forms": ["D", "D"], "atoms_that_move_A": [["Cu", 2.7], ["Cu", 1.94], ["Cu", 1.89]], "Cu_at_the_top": {"height_A": 1.13, "neighbours_A": {"Cu": [2.3, 2.33, 2.34, 2.37, 2.37, 2.41, 2.48, 2.66]}, "next_atom_beyond_those_A": 3.03, "Voronoi_volume_A3": 12.1, "Bader_charge_e": -0.02}, "top_over_its_two_ends_eV": {"r²SCAN": [0.78, 0.78]}, "top_over_the_lowest_form_eV": {"r²SCAN": 1.24}}], "lowest_route_along_[001]": {"highest_hop": 2, "migration_barrier_eV": {"r²SCAN": 1.13, "PBEsol": 1.17, "RPBE": 0.95}}, "lowest_route_along_[1-30]": {"highest_hop": 6, "migration_barrier_eV": {"r²SCAN": 1.24, "PBEsol": 1.29, "RPBE": 1.03}}}], "result": {"in the perfect crystal": {"carried_in_r²SCAN_by": "Pd in place of Cu, with one Cu vacancy", "activation_energy_eV": {"r²SCAN": 2.07, "PBEsol": 2.2, "RPBE": 1.82}}, "along [001]": {"carried_in_r²SCAN_by": "Pd as an interstitial, or on a site beside an interstitial Cu atom", "activation_energy_eV": {"r²SCAN": 1.4, "PBEsol": 1.45, "RPBE": 1.2}}, "along [1-30]": {"carried_in_r²SCAN_by": "Pd as an interstitial, or on a site beside an interstitial Cu atom", "activation_energy_eV": {"r²SCAN": 1.52, "PBEsol": 1.57, "RPBE": 1.29}}, "segregation_energy_eV_negative_if_bound": {"r²SCAN": -0.47, "PBEsol": -0.46, "RPBE": -0.34}, "easiest_top_over_the_lowest_state_in_the_perfect_crystal_eV": {"r²SCAN": 0.93, "PBEsol": 0.99, "RPBE": 0.86}, "easiest_direction_less_the_perfect_crystal_eV": {"r²SCAN": -0.66, "PBEsol": -0.76, "RPBE": -0.62}, "agreement": "The methods agree on the sign. In r²SCAN, PBEsol and RPBE the activation energy is lower along the boundary. They span 0.14 eV, or 18% of the largest.", "with_the_segregation_energy_counted": {"about": "That difference plus the segregation energy is the change in the activation energy of the flux of Pd, while it's dilute and in equilibrium with the perfect crystal. A strongly bound one soon fills its sites, and then gains less.", "easiest_direction_less_the_perfect_crystal_eV": {"r²SCAN": -1.14, "PBEsol": -1.22, "RPBE": -0.96}, "agreement": "The methods agree on the sign. In r²SCAN, PBEsol and RPBE that flux has a lower activation energy along the boundary. They span 0.26 eV, or 21% of the largest."}, "log10_rates": {"about": "The common logarithm of (kT/h) exp(−E/kT), per second, with that activation energy as E. The prefactor is assumed, and entropies and correlation are left out, so it may be off by a few powers of ten.", "at_100_C": {"easiest direction": {"r²SCAN": -6.0, "PBEsol": -6.7, "RPBE": -3.3, "spread": 3.4}, "perfect crystal": {"r²SCAN": -15.1, "PBEsol": -16.8, "RPBE": -11.7, "spread": 5.1}}, "at_400_C": {"easiest direction": {"r²SCAN": 2.7, "PBEsol": 2.3, "RPBE": 4.2, "spread": 1.9}, "perfect crystal": {"r²SCAN": -2.4, "PBEsol": -3.3, "RPBE": -0.5, "spread": 2.8}}}}, "structures": {"of": "Pd as an interstitial, or on a site beside an interstitial Cu atom, at the boundary, relaxed in r²SCAN", "cell_A": [[7.1513, 5.6536, 0.0], [-7.1513, 5.6536, 0.0], [0.0, 0.0, 23.2678]], "boundary_at_z_A": 11.63, "symbols": "Cu Cu Cu Cu Cu Cu Cu Cu Cu Cu Cu Cu Cu Cu Cu Cu Cu Cu Cu Cu Cu Cu Cu Cu Cu Cu Cu Cu Cu Cu Cu Cu Cu Cu Cu Cu Cu Cu Cu Cu Cu Cu Cu Cu Cu Cu Cu Cu Cu Cu Cu Cu Cu Cu Cu Cu Cu Cu Cu Cu Cu Cu Cu Cu Cu Cu Cu Cu Cu Cu Cu Cu Cu Cu Cu Cu Cu Cu Cu Cu Cu Cu Cu Cu Cu Cu Cu Cu Cu Cu Cu Cu Cu Cu Cu Cu Cu Cu Cu Cu Cu Cu Cu Cu Cu Cu Cu Cu Cu Cu Cu Cu Cu Cu Cu Cu Cu Cu Cu Cu Cu Cu Cu Cu Cu Cu Cu Cu Cu Cu Cu Cu Cu Cu Cu Cu Cu Cu Cu Cu Cu Cu Cu Cu Cu Cu Cu Cu Cu Cu Cu Cu Cu Cu Cu Cu Cu Cu Cu Cu Pd", "lowest_form_A": [[-0.89, 10.37, 0.0], [-2.68, 6.55, 0.0], [-2.68, 8.78, 1.15], [-0.89, 7.06, 1.56], [-0.89, 7.06, 21.7], [-2.68, 8.78, 22.12], [2.68, 4.71, 0.0], [0.89, 0.9, 0.0], [0.89, 3.13, 1.15], [2.68, 1.4, 1.56], [2.68, 1.4, 21.7], [0.89, 3.13, 22.12], [2.68, 10.37, 0.0], [0.89, 6.55, 0.0], [0.89, 8.78, 1.15], [2.68, 7.06, 1.56], [2.68, 7.06, 21.7], [0.89, 8.78, 22.12], [6.26, 10.37, 0.0], [4.47, 6.55, 0.0], [4.47, 8.78, 1.15], [6.26, 7.06, 1.56], [6.26, 7.06, 21.7], [4.47, 8.78, 22.12], [-2.68, 11.01, 2.09], [-0.89, 9.35, 2.69], [-2.68, 7.61, 3.27], [-0.89, 5.93, 3.81], [-2.68, 9.89, 4.38], [-0.89, 8.19, 4.95], [-2.68, 6.49, 5.49], [-0.9, 10.45, 6.08], [-2.68, 8.75, 6.64], [-0.91, 7.05, 7.19], [-2.68, 11.02, 7.81], [-0.9, 9.32, 8.32], [-2.68, 7.58, 8.94], [-0.86, 5.94, 9.5], [-2.68, 9.82, 10.09], [-0.81, 8.16, 10.47], [-2.68, 4.4, 13.38], [-0.82, 10.34, 11.63], [-0.81, 8.17, 12.8], [-2.68, 9.84, 13.17], [-0.85, 5.96, 13.76], [-2.68, 7.58, 14.32], [-0.91, 9.33, 14.95], [-2.68, 11.03, 15.45], [-0.91, 7.06, 16.07], [-2.68, 8.76, 16.62], [-0.91, 10.46, 17.19], [-2.68, 6.5, 17.78], [-0.89, 8.2, 18.32], [-2.68, 9.89, 18.89], [-0.89, 5.93, 19.45], [-2.68, 7.61, 20.0], [-0.89, 9.35, 20.58], [-2.68, 11.01, 21.18], [0.9, 5.36, 2.09], [2.68, 3.7, 2.69], [0.89, 1.95, 3.28], [2.68, 0.28, 3.81], [0.9, 4.24, 4.37], [2.68, 2.54, 4.95], [0.88, 0.84, 5.52], [2.7, 4.8, 6.08], [0.9, 3.1, 6.62], [2.7, 1.4, 7.19], [0.9, 5.35, 7.76], [2.7, 3.67, 8.32], [0.92, 1.93, 8.82], [2.65, 0.29, 9.5], [0.89, 4.26, 10.01], [2.61, 2.5, 10.47], [0.97, 0.84, 11.63], [2.61, 4.68, 11.63], [2.61, 2.51, 12.8], [0.9, 4.27, 13.26], [2.64, 0.3, 13.76], [0.93, 1.94, 14.45], [2.7, 3.68, 14.95], [0.91, 5.36, 15.51], [2.7, 1.4, 16.07], [0.9, 3.11, 16.65], [2.7, 4.81, 17.19], [0.89, 0.84, 17.74], [2.68, 2.54, 18.32], [0.9, 4.24, 18.89], [2.68, 0.28, 19.45], [0.89, 1.96, 19.98], [2.68, 3.7, 20.58], [0.9, 5.36, 21.18], [0.89, 11.01, 2.09], [2.68, 9.35, 2.7], [0.9, 7.61, 3.28], [2.68, 5.93, 3.82], [0.89, 9.89, 4.37], [2.69, 8.18, 4.96], [0.9, 6.49, 5.52], [2.68, 10.45, 6.06], [0.89, 8.75, 6.62], [2.71, 7.05, 7.24], [0.89, 11.01, 7.76], [2.68, 9.34, 8.31], [0.87, 7.58, 8.82], [2.69, 5.9, 9.51], [0.9, 9.91, 10.01], [2.49, 8.11, 10.45], [0.83, 6.49, 11.63], [2.71, 10.33, 11.63], [2.48, 8.12, 12.81], [0.9, 9.92, 13.26], [2.69, 5.91, 13.74], [0.87, 7.6, 14.45], [2.68, 9.34, 14.96], [0.88, 11.02, 15.51], [2.71, 7.06, 16.02], [0.89, 8.76, 16.65], [2.68, 10.46, 17.2], [0.91, 6.5, 17.74], [2.69, 8.19, 18.3], [0.89, 9.9, 18.89], [2.68, 5.93, 19.45], [0.9, 7.61, 19.98], [2.68, 9.35, 20.57], [0.89, 11.01, 21.18], [4.47, 11.01, 2.1], [6.26, 9.35, 2.7], [4.47, 7.6, 3.28], [6.26, 5.93, 3.82], [4.47, 9.89, 4.38], [6.25, 8.18, 4.96], [4.47, 6.48, 5.53], [6.26, 10.45, 6.06], [4.47, 8.75, 6.66], [6.23, 7.05, 7.24], [4.47, 11.04, 7.72], [6.27, 9.33, 8.31], [4.47, 7.62, 9.02], [6.26, 5.9, 9.51], [4.47, 10.03, 9.89], [6.46, 8.1, 10.45], [4.47, 6.23, 11.59], [6.24, 10.32, 11.63], [6.47, 8.12, 12.81], [4.47, 8.53, 11.65], [6.26, 5.91, 13.74], [4.47, 7.63, 14.24], [6.27, 9.35, 14.96], [4.47, 11.05, 15.55], [6.23, 7.06, 16.02], [4.47, 8.76, 16.6], [6.26, 10.46, 17.2], [4.47, 6.49, 17.74], [6.25, 8.19, 18.3], [4.47, 9.89, 18.89], [6.26, 5.93, 19.45], [4.47, 7.61, 19.98], [6.26, 9.35, 20.57], [4.47, 11.01, 21.17], [4.47, 1.0, 11.64]], "top_of_the_easiest_route_A": [[-0.89, 10.37, 0.0], [-2.68, 6.55, 0.0], [-2.68, 8.78, 1.15], [-0.89, 7.06, 1.56], [-0.89, 7.06, 21.7], [-2.68, 8.78, 22.12], [2.68, 4.71, 0.0], [0.89, 0.9, 0.0], [0.89, 3.13, 1.15], [2.68, 1.4, 1.56], [2.68, 1.4, 21.7], [0.89, 3.13, 22.12], [2.68, 10.37, 0.0], [0.89, 6.55, 0.0], [0.89, 8.78, 1.15], [2.68, 7.06, 1.56], [2.68, 7.06, 21.7], [0.89, 8.78, 22.12], [6.26, 10.37, 0.0], [4.47, 6.55, 0.0], [4.47, 8.78, 1.15], [6.26, 7.06, 1.56], [6.26, 7.06, 21.7], [4.47, 8.78, 22.12], [-2.68, 11.01, 2.09], [-0.9, 9.35, 2.69], [-2.68, 7.62, 3.27], [-0.9, 5.94, 3.81], [-2.68, 9.9, 4.38], [-0.91, 8.2, 4.96], [-2.69, 6.52, 5.48], [-0.88, 10.47, 6.06], [-2.69, 8.79, 6.66], [-0.97, 7.07, 7.28], [-2.66, 11.07, 7.68], [-0.89, 9.35, 8.35], [-2.78, 7.72, 8.98], [-1.78, 5.54, 9.79], [-2.68, 10.18, 9.86], [-2.69, 6.26, 12.06], [-0.93, 10.25, 11.59], [-0.85, 8.09, 12.87], [-2.68, 9.88, 13.32], [-0.85, 5.88, 13.88], [-2.7, 7.55, 14.38], [-0.89, 9.29, 14.99], [-2.66, 10.97, 15.54], [-0.88, 7.03, 16.09], [-2.68, 8.71, 16.65], [-0.89, 10.41, 17.23], [-2.68, 6.46, 17.77], [-0.89, 8.16, 18.34], [-2.68, 9.87, 18.91], [-0.89, 5.91, 19.46], [-2.68, 7.59, 20.0], [-0.89, 9.34, 20.58], [-2.68, 11.0, 21.18], [0.89, 5.36, 2.08], [2.68, 3.71, 2.69], [0.9, 1.96, 3.28], [2.68, 0.29, 3.81], [0.88, 4.26, 4.36], [2.68, 2.56, 4.94], [0.9, 0.86, 5.53], [2.68, 4.83, 6.05], [0.87, 3.16, 6.58], [2.71, 1.44, 7.18], [0.84, 5.4, 7.72], [2.62, 3.75, 8.32], [0.89, 1.96, 8.68], [2.71, 0.32, 9.55], [0.77, 4.58, 10.0], [2.2, 2.57, 10.5], [0.82, 0.78, 11.81], [2.72, 4.73, 11.6], [2.59, 2.42, 12.83], [0.96, 4.18, 13.31], [2.64, 0.2, 13.81], [0.85, 1.89, 14.4], [2.69, 3.62, 15.0], [0.92, 5.32, 15.54], [2.67, 1.36, 16.07], [0.9, 3.06, 16.66], [2.7, 4.77, 17.23], [0.9, 0.8, 17.77], [2.68, 2.51, 18.33], [0.9, 4.22, 18.91], [2.68, 0.26, 19.46], [0.9, 1.94, 20.0], [2.68, 3.69, 20.58], [0.9, 5.35, 21.18], [0.89, 11.01, 2.08], [2.68, 9.36, 2.68], [0.89, 7.61, 3.28], [2.67, 5.94, 3.81], [0.89, 9.91, 4.35], [2.69, 8.2, 4.92], [0.87, 6.52, 5.53], [2.68, 10.45, 6.06], [0.9, 8.8, 6.57], [2.76, 7.09, 7.14], [0.95, 10.99, 7.77], [2.81, 9.35, 8.45], [1.0, 7.66, 8.62], [2.64, 5.99, 9.41], [0.89, 9.89, 10.01], [2.36, 8.02, 10.55], [1.02, 6.46, 12.08], [2.6, 10.35, 11.64], [2.79, 8.14, 12.82], [0.88, 9.82, 13.24], [2.73, 5.89, 13.82], [0.95, 7.57, 14.42], [2.69, 9.28, 15.0], [0.88, 10.96, 15.52], [2.71, 7.02, 16.1], [0.9, 8.72, 16.67], [2.68, 10.42, 17.22], [0.9, 6.46, 17.77], [2.69, 8.17, 18.34], [0.9, 9.87, 18.91], [2.69, 5.91, 19.47], [0.9, 7.59, 20.0], [2.68, 9.34, 20.58], [0.9, 11.0, 21.18], [4.47, 11.01, 2.09], [6.26, 9.36, 2.68], [4.47, 7.62, 3.26], [6.27, 5.94, 3.8], [4.47, 9.9, 4.36], [6.25, 8.21, 4.93], [4.49, 6.51, 5.46], [6.23, 10.48, 6.06], [4.48, 8.77, 6.64], [6.23, 7.07, 7.18], [4.4, 11.05, 7.68], [6.2, 9.36, 8.34], [4.52, 7.57, 9.02], [6.37, 5.98, 9.52], [4.49, 9.13, 10.91], [6.66, 8.18, 10.5], [4.54, 6.59, 11.56], [6.38, 10.4, 11.78], [6.23, 8.14, 12.79], [4.48, 9.83, 13.33], [6.26, 5.88, 13.74], [4.51, 7.54, 14.42], [6.28, 9.28, 14.99], [4.47, 10.98, 15.53], [6.26, 7.0, 16.08], [4.48, 8.72, 16.66], [6.27, 10.43, 17.22], [4.48, 6.46, 17.78], [6.26, 8.17, 18.33], [4.47, 9.87, 18.91], [6.26, 5.91, 19.47], [4.47, 7.59, 20.0], [6.26, 9.34, 20.58], [4.47, 11.0, 21.18], [-2.73, 8.48, 11.39], [-0.57, 7.64, 10.45]]}, "run_times": ["search for forms and paths on the learned potential PET-MAD, 21 runs (107 to 161 atoms): 2 to 4,101 s each on 8 vCPUs (AMD EPYC, Intel Xeon).", "search for forms and paths on the learned potential PET-MAD, 2 runs (159 to 161 atoms): 2,143 to 2,527 s each on 16 vCPUs (AMD EPYC, Intel Xeon).", "force constants on the learned potential PET-MAD, from which DFT's optimiser starts, 25 runs (159 to 161 atoms): 49 to 318 s each on 8 vCPUs (AMD EPYC, Intel Xeon).", "r²SCAN relaxations of forms, paths and saddles in the DFT code, 30 runs (159 to 161 atoms): 10 to 98 s each on one H100.", "r²SCAN single point, with a search for lower electronic states, in the DFT code, 38 runs (107 to 161 atoms): 32 to 72 s each on one H100.", "PBEsol stresses of the perfect crystal, for its lattice, in the DFT code (1 atoms): 4 s on 16 vCPUs (AMD EPYC).", "PBEsol single point, with a search for lower electronic states, in the DFT code, 12 runs (159 to 161 atoms): 26 to 38 s each on one H100.", "RPBE stresses of the perfect crystal, for its lattice, in the DFT code (1 atoms): 5 s on 16 vCPUs (AMD EPYC).", "RPBE single point, with a search for lower electronic states, in the DFT code, 12 runs (159 to 161 atoms): 26 to 38 s each on one H100.", "r²SCAN single point, with a search for lower electronic states, in the DFT code, 2 runs (108 to 160 atoms): 371 to 796 s each on 16 vCPUs (AMD EPYC).", "PBEsol single point, with a search for lower electronic states, in the DFT code (160 atoms): 453 s on 16 vCPUs (AMD EPYC).", "RPBE single point, with a search for lower electronic states, in the DFT code (160 atoms): 482 s on 16 vCPUs (AMD EPYC).", "r²SCAN relaxations of forms, paths and saddles in the DFT code, 8 runs (107 to 108 atoms): 165 to 440 s each on 8 vCPUs (AMD EPYC, AMD EPYC 9755).", "PBEsol single point, with a search for lower electronic states, in the DFT code, 5 runs (107 to 108 atoms): 311 to 649 s each on 8 vCPUs (AMD EPYC, AMD EPYC 9755).", "RPBE single point, with a search for lower electronic states, in the DFT code, 5 runs (107 to 108 atoms): 339 to 712 s each on 8 vCPUs (AMD EPYC, AMD EPYC 9755)."]}